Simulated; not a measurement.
{"material": "P4mm PbTiO₃(100) on Pa-3 RuTe₂(100)", "family": "junctions of semiconductors and insulators", "design": {"substrate": "RuTe2", "film": "PbTiO3", "fit": 1}, "method": "One abrupt interface between two stoichiometric slabs in vacuum, at 0 K, with the film strained to the substrate. Indices are on the axes of each space group's standard setting. Each crystal was relaxed beforehand in r²SCAN+rVV10 in VASP. The learned potential PET-MAD ranked its faces and endings, and with D3 chose the arrangement, and but for magnetic metals and some other magnets set the film's thinning and inner displacements and each slab's far face, which DFT holds as they are. r²SCAN+rVV10 in our DFT code (PAW, 480 eV, dipole correction) relaxed up to 6 Å on each side of the interface, and the same atoms of each slab alone, for up to three pairs of endings. The values are those of the pair with the highest work of separation less the cost of its two cuts, which is the potential's less what the bare slabs gain in DFT. Band edges are those of the unstrained bulk crystals in HSE06, plus any spin–orbit shift from r²SCAN in VASP, lined up by the atoms' potentials in each slab's middle, and followed to the interface along any field there.", "check_against_measurements": {"summary": "The valence offsets were compared with published measurements on 103 pairs, whatever face was measured, and the conduction offsets on 40, many of them derived from measured gaps. They were 0.91 and 0.93 eV off (root mean square). Half of the valence offsets were within 0.38 eV, but 19 missed by over 1 eV, and the worst by 3.9 eV. Sorted afterwards, those with a face that is said to be made neutral by a partly filled plane, or with a warning of a field, did no better than predicting no change, and those with a gap of over 6 eV were about 1.2 eV off. The work and the dipole are unchecked. About a fifth of the library was added after this comparison: most of its magnets, ordered alloys and semimetals, every crystal of over 24 atoms, and those with Pr, Nd or a noble gas.", "properties": {"valence offset": {"bar": "missed, with a mean error in a change of 0.92 eV, against a bar of 0.35 and 1.76 for predicting no change", "least_change_taken_as_resolved": "0.95 eV"}, "conduction offset": {"bar": "missed, with a mean error in a change of 0.70 eV, against a bar of 0.35 and 1.42 for predicting no change", "least_change_taken_as_resolved": "0.95 eV"}}}, "warnings": ["Nothing tests how far the two crystals would react in time, or whether this interface could be grown. Other faces, endings or oxygen contents can give very different values."], "substrate": {"formula": "RuTe2", "space_group": "Pa-3", "lattice_lengths_A": [6.417, 6.417, 6.417], "face": "(100)", "cells_in_the_ending": 1, "outer_planes_before_relaxing": "Te₂, Ru₂ at 0.8 Å, Te₂ at 1.6 Å", "on_the_relaxed_bare_face": "each element's outermost atom lies at a depth of 0.0 Å for Te and 0.9 Å for Ru", "hse06_gap_eV": 0.7, "r2scan_rvv10_gap_without_spin_orbit_coupling_eV": 0.26, "spin_orbit_coupling_included": true, "bare_ionisation_energy_eV": 5.64, "bare_electron_affinity_eV": 4.94}, "film": {"formula": "PbTiO3", "space_group": "P4mm", "lattice_lengths_A": [3.895, 3.895, 4.133], "face": "(100)", "cells_in_the_ending": 1, "outer_planes_before_relaxing": "TiO₂, PbO at 1.9 Å", "on_the_relaxed_bare_face": "each element's outermost atom lies at a depth of 0.0 Å for O, 0.2 Å for Ti and 1.6 Å for Pb", "note": "The lattice lengths are the unstrained crystal's, and the bare levels the strained film's.", "hse06_gap_eV": 2.86, "r2scan_rvv10_gap_without_spin_orbit_coupling_eV": 2.0, "spin_orbit_coupling_included": true, "bare_ionisation_energy_eV": 6.16, "bare_electron_affinity_eV": 3.3}, "fit": "5 cells of PbTiO₃(100) on 2 of RuTe₂(100), with [012] along [011], in 82.4 Å² and 209 atoms; the film is strained by +4.2% and −1.8% in the plane and −0.8% along its normal", "values": {"valence_offset_eV": -0.27, "conduction_offset_eV": 1.89, "work_of_separation_J_per_m2": 0.48, "shortest_distance_across_A": 2.92, "interface_dipole_eV": 0.26, "alignment": "straddling (type I), with the lower conduction edge in RuTe₂ and the higher valence edge in RuTe₂"}, "standard_errors": {}, "definitions": {"valence_offset_eV": "The film's valence edge less the substrate's.", "conduction_offset_eV": "The film's conduction edge less the substrate's.", "work_of_separation_J_per_m2": "The energy to part the interface into two relaxed slabs, with the film still strained.", "shortest_distance_across_A": "The shortest distance between an atom of the substrate and one of the film.", "interface_dipole_eV": "How far joining raises the film's levels against the substrate's, from where a common vacuum level puts them."}, "search": ["the learned potential PET-MAD, with D3's dispersion, relaxed 64 placings of 2 pairs of endings, and has a work of separation of 0.52 J/m² for this one", "RuTe₂ ends, before relaxing and in one cell of its face, in Te₂, Ru₂ at 0.8 Å, Te₂ at 1.6 Å", "PbTiO₃ ends, before relaxing and in one cell of its face, in TiO₂, PbO at 1.9 Å"], "other_endings": ["in the same DFT with PbTiO₃ ending in PbO, TiO₂ at 1.9 Å, which ranks 0.14 J/m² behind: valence offset +0.19 eV, conduction offset +2.35 eV, dipole −0.16 eV and work of separation 0.35 J/m², with a bare ionisation energy of 5.28 eV for PbTiO₃ and O–Te nearest across (its joined cell's furthest atom, of Pb, moved 0.34 Å; less sure, for charge in r²SCAN's own bands)"], "bonding": "shortest distance across 2.92 Å (Ti–Te, the film's atom first); contacts within 1.17 times their covalent radii and 0.7 Å of both atoms' shortest: Ti–Te 2.4 per nm² at 2.92–2.93 Å", "structure": {"cell_A": [[6.417, 6.417, 0.0], [-6.417, 6.417, 0.0], [0.0, 0.0, 56.0]], "symbols": "Te Te Ru Ru Te Te Te Te Ru Ru Te Te Te Te Ru Ru Te Te Te Te Ru Ru Te Te Te Te Ru Ru Te Te Te Te Ru Ru Te Te Te Te Ru Ru Te Te Te Te Ru Ru Te Te Te Te Ru Ru Te Te Te Te Ru Ru Te Te Te Te Ru Ru Te Te Te Te Ru Ru Te Te Te Te Ru Ru Te Te Te Te Ru Ru Te Te Pb O Ti O O Pb O Ti O O Pb O Ti O O Pb O Ti O O Pb O Ti O O Pb O Ti O O Pb O Ti O O Pb O Ti O O Pb O Ti O O Pb O Ti O O Pb O Ti O O Pb O Ti O O Pb O Ti O O Pb O Ti O O Pb O Ti O O Pb O Ti O O Pb O Ti O O Pb O Ti O O Pb O Ti O O Pb O Ti O O Pb O Ti O O Pb O Ti O O Pb O Ti O O Pb O Ti O O Pb O Ti O O", "substrate_atoms": 84, "positions_from_the_learned_potential_A": [[4.05, 5.57, 7.54], [-0.86, 8.78, 7.54], [6.34, 6.48, 8.51], [-3.14, 9.69, 8.51], [-4.03, 7.26, 9.09], [0.81, 4.05, 9.09], [4.04, 4.05, 10.78], [-0.83, 7.26, 10.78], [-0.01, 3.21, 11.56], [-3.2, 6.41, 11.56], [2.39, 2.39, 12.38], [0.81, 5.6, 12.38], [4.02, 5.6, 13.96], [-0.81, 8.81, 13.96], [0.0, 0.0, 14.77], [3.21, 3.21, 14.77], [-4.02, 7.23, 15.59], [0.81, 4.02, 15.59], [4.02, 4.02, 17.17], [-0.81, 7.23, 17.17], [0.0, 3.21, 17.98], [-3.21, 6.42, 17.98], [2.39, 2.39, 18.8], [0.81, 5.6, 18.8], [4.02, 5.6, 20.38], [-0.81, 8.81, 20.38], [0.0, 0.0, 21.19], [3.21, 3.21, 21.19], [-4.02, 7.23, 22.0], [0.81, 4.02, 22.0], [4.03, 4.04, 23.58], [-0.82, 7.25, 23.59], [0.01, 3.22, 24.4], [-3.22, 6.43, 24.41], [2.38, 2.4, 25.17], [0.83, 5.59, 25.19], [4.01, 5.58, 26.85], [-0.83, 8.77, 26.88], [0.03, 12.78, 27.44], [3.13, 3.16, 27.45], [-4.13, 7.3, 28.35], [0.86, 4.07, 28.4], [-2.36, 5.57, 7.54], [-0.86, 2.36, 7.54], [-0.08, 6.48, 8.51], [-3.14, 3.27, 8.51], [2.39, 7.26, 9.09], [0.81, 10.47, 9.09], [-2.38, 4.05, 10.78], [-0.83, 0.84, 10.78], [-0.01, 9.62, 11.56], [3.21, 6.41, 11.56], [2.39, 8.81, 12.38], [-5.6, 5.6, 12.38], [-2.39, 5.6, 13.96], [-0.81, 2.39, 13.96], [0.0, 6.42, 14.77], [3.21, 9.63, 14.77], [2.39, 7.23, 15.59], [0.81, 10.44, 15.59], [-2.39, 4.02, 17.17], [5.6, 7.23, 17.17], [0.0, 9.63, 17.98], [3.21, 6.42, 17.98], [2.39, 8.81, 18.8], [-5.6, 5.6, 18.8], [-2.39, 5.6, 20.38], [-0.81, 2.39, 20.38], [0.0, 6.42, 21.19], [3.21, 9.63, 21.19], [2.39, 7.23, 22.0], [0.81, 10.44, 22.0], [-2.39, 4.04, 23.59], [-0.83, 0.83, 23.58], [0.01, 9.63, 24.41], [3.2, 6.43, 24.39], [2.38, 8.8, 25.19], [-5.59, 5.6, 25.17], [-2.38, 5.57, 26.89], [-0.81, 2.37, 26.86], [0.07, 6.36, 27.47], [3.16, 9.55, 27.46], [2.35, 7.27, 28.41], [0.89, 10.49, 28.34], [6.0, 6.76, 48.39], [3.72, 4.91, 48.46], [3.58, 5.22, 46.64], [4.38, 6.88, 46.62], [-0.83, 10.68, 46.6], [6.14, 6.67, 44.61], [3.69, 4.89, 44.65], [3.62, 5.24, 42.73], [4.31, 6.87, 42.74], [-0.82, 10.71, 42.74], [-0.19, 0.27, 40.8], [3.66, 4.89, 40.8], [3.62, 5.24, 38.87], [4.31, 6.87, 38.87], [-0.82, 10.71, 38.87], [-0.19, 0.27, 36.94], [3.66, 4.89, 36.94], [3.61, 5.29, 35.05], [4.3, 6.92, 35.03], [-0.82, 10.71, 35.02], [6.24, 6.56, 32.8], [3.67, 4.91, 33.14], [3.57, 5.19, 31.33], [4.37, 6.83, 31.21], [-0.91, 10.73, 31.22], [-1.7, 9.32, 48.39], [-3.98, 7.48, 48.46], [-4.12, 7.78, 46.64], [-3.32, 9.44, 46.62], [-2.11, 6.83, 46.6], [-1.56, 9.24, 44.61], [-4.01, 7.46, 44.65], [-4.08, 7.81, 42.73], [-3.39, 9.44, 42.74], [-2.11, 6.86, 42.74], [-1.48, 9.25, 40.8], [-4.04, 7.46, 40.8], [-4.08, 7.81, 38.87], [-3.39, 9.44, 38.87], [-2.11, 6.86, 38.87], [-1.48, 9.25, 36.94], [-4.04, 7.46, 36.94], [-4.13, 7.77, 35.01], [-3.37, 9.42, 35.0], [-2.09, 6.91, 35.06], [-1.58, 9.12, 33.25], [-4.0, 7.55, 33.04], [-4.04, 7.92, 31.21], [3.02, 3.13, 31.08], [-2.07, 6.92, 31.15], [-2.98, 5.47, 48.39], [1.15, 10.04, 48.46], [1.01, 10.35, 46.64], [-4.6, 5.59, 46.62], [3.02, 9.4, 46.6], [-2.84, 5.39, 44.61], [1.13, 10.03, 44.65], [1.05, 10.38, 42.73], [-4.67, 5.59, 42.74], [3.03, 9.42, 42.74], [-2.76, 5.4, 40.8], [1.1, 10.03, 40.8], [1.05, 10.38, 38.87], [-4.67, 5.59, 38.87], [3.03, 9.42, 38.87], [-2.76, 5.4, 36.94], [1.1, 10.03, 36.94], [1.06, 10.36, 35.01], [-4.68, 5.6, 34.98], [3.05, 9.47, 35.04], [-2.97, 5.21, 32.74], [1.08, 9.98, 33.08], [0.79, 10.25, 31.22], [-4.78, 5.47, 31.24], [3.24, 9.42, 31.13], [2.15, 8.04, 48.39], [-0.13, 6.19, 48.46], [-0.27, 6.5, 46.64], [0.53, 8.16, 46.62], [1.74, 5.55, 46.6], [2.29, 7.96, 44.61], [-0.16, 6.18, 44.65], [-0.23, 6.52, 42.73], [0.46, 8.15, 42.74], [1.74, 5.57, 42.74], [2.37, 7.97, 40.8], [-0.19, 6.18, 40.8], [-0.23, 6.52, 38.87], [0.46, 8.15, 38.87], [1.74, 5.57, 38.87], [2.37, 7.97, 36.94], [-0.19, 6.18, 36.94], [-0.29, 6.54, 35.05], [0.42, 8.18, 35.06], [1.76, 5.6, 35.04], [2.36, 7.87, 32.77], [-0.16, 6.3, 33.1], [-0.3, 6.51, 31.3], [0.49, 8.17, 31.09], [1.79, 5.64, 31.24], [0.87, 4.19, 48.39], [-1.42, 2.34, 48.46], [-1.56, 2.65, 46.64], [-0.75, 4.31, 46.62], [0.45, 1.7, 46.6], [1.01, 4.11, 44.61], [-1.44, 2.33, 44.65], [-1.52, 2.67, 42.73], [-0.82, 4.3, 42.74], [0.46, 1.72, 42.74], [1.09, 4.12, 40.8], [-1.47, 2.33, 40.8], [-1.52, 2.67, 38.87], [-0.82, 4.3, 38.87], [0.46, 1.72, 38.87], [1.09, 4.12, 36.94], [-1.47, 2.33, 36.94], [-1.55, 2.68, 35.03], [-0.79, 4.32, 35.02], [0.5, 1.76, 35.06], [1.01, 4.09, 33.1], [-1.36, 2.41, 33.09], [-1.39, 2.7, 31.28], [-0.78, 4.41, 31.2], [0.52, 1.79, 31.12]], "relaxed_positions_A": [[4.05, 5.57, 7.54], [-0.86, 8.78, 7.54], [6.34, 6.48, 8.51], [-3.14, 9.69, 8.51], [-4.03, 7.26, 9.09], [0.81, 4.05, 9.09], [4.04, 4.05, 10.78], [-0.83, 7.26, 10.78], [-0.01, 3.21, 11.56], [-3.2, 6.41, 11.56], [2.39, 2.39, 12.38], [0.81, 5.6, 12.38], [4.02, 5.6, 13.96], [-0.81, 8.81, 13.96], [0.0, 0.0, 14.77], [3.21, 3.21, 14.77], [-4.02, 7.23, 15.59], [0.81, 4.02, 15.59], [4.02, 4.02, 17.17], [-0.81, 7.23, 17.17], [0.0, 3.21, 17.98], [-3.21, 6.42, 17.98], [2.39, 2.39, 18.8], [0.81, 5.6, 18.8], [4.02, 5.6, 20.38], [-0.81, 8.81, 20.38], [0.0, 0.0, 21.19], [3.21, 3.21, 21.19], [-4.02, 7.23, 22.0], [0.81, 4.02, 22.0], [4.03, 4.03, 23.58], [-0.82, 7.24, 23.59], [0.0, 3.21, 24.4], [-3.21, 6.42, 24.42], [2.4, 2.4, 25.19], [0.82, 5.59, 25.19], [4.01, 5.6, 26.85], [-0.83, 8.8, 26.85], [0.03, 12.8, 27.47], [3.16, 3.18, 27.47], [-4.11, 7.32, 28.32], [0.87, 4.12, 28.38], [-2.36, 5.57, 7.54], [-0.86, 2.36, 7.54], [-0.08, 6.48, 8.51], [-3.14, 3.27, 8.51], [2.39, 7.26, 9.09], [0.81, 10.47, 9.09], [-2.38, 4.05, 10.78], [-0.83, 0.84, 10.78], [-0.01, 9.62, 11.56], [3.21, 6.41, 11.56], [2.39, 8.81, 12.38], [-5.6, 5.6, 12.38], [-2.39, 5.6, 13.96], [-0.81, 2.39, 13.96], [0.0, 6.42, 14.77], [3.21, 9.63, 14.77], [2.39, 7.23, 15.59], [0.81, 10.44, 15.59], [-2.39, 4.02, 17.17], [5.6, 7.23, 17.17], [0.0, 9.63, 17.98], [3.21, 6.42, 17.98], [2.39, 8.81, 18.8], [-5.6, 5.6, 18.8], [-2.39, 5.6, 20.38], [-0.81, 2.39, 20.38], [0.0, 6.42, 21.19], [3.21, 9.63, 21.19], [2.39, 7.23, 22.0], [0.81, 10.44, 22.0], [-2.39, 4.03, 23.59], [-0.82, 0.82, 23.58], [0.0, 9.63, 24.42], [3.21, 6.42, 24.4], [2.4, 8.8, 25.2], [-5.61, 5.6, 25.19], [-2.37, 5.58, 26.86], [-0.81, 2.39, 26.84], [0.06, 6.39, 27.45], [3.18, 9.58, 27.47], [2.35, 7.31, 28.39], [0.89, 10.51, 28.32], [6.0, 6.76, 48.38], [3.71, 4.92, 48.45], [3.57, 5.22, 46.63], [4.38, 6.88, 46.61], [-0.84, 10.69, 46.6], [6.14, 6.68, 44.61], [3.69, 4.9, 44.64], [3.61, 5.25, 42.73], [4.31, 6.88, 42.73], [-0.83, 10.71, 42.73], [-0.2, 0.28, 40.8], [3.66, 4.9, 40.8], [3.61, 5.25, 38.86], [4.31, 6.88, 38.87], [-0.83, 10.71, 38.86], [-0.2, 0.28, 36.93], [3.66, 4.9, 36.93], [3.61, 5.29, 35.05], [4.3, 6.92, 35.0], [-0.82, 10.72, 35.0], [6.21, 6.55, 32.78], [3.65, 4.89, 33.12], [3.56, 5.16, 31.32], [4.36, 6.8, 31.19], [-0.89, 10.72, 31.22], [-1.7, 9.33, 48.38], [-3.99, 7.48, 48.45], [-4.13, 7.79, 46.63], [-3.32, 9.45, 46.61], [-2.12, 6.84, 46.6], [-1.56, 9.25, 44.61], [-4.01, 7.47, 44.64], [-4.09, 7.81, 42.73], [-3.39, 9.44, 42.73], [-2.11, 6.86, 42.73], [-1.48, 9.26, 40.8], [-4.04, 7.47, 40.8], [-4.09, 7.81, 38.86], [-3.39, 9.44, 38.87], [-2.11, 6.86, 38.86], [-1.48, 9.26, 36.93], [-4.04, 7.47, 36.93], [-4.14, 7.78, 35.02], [-3.38, 9.43, 34.99], [-2.1, 6.92, 35.03], [-1.57, 9.11, 33.23], [-4.0, 7.56, 33.02], [-4.06, 7.9, 31.2], [3.03, 3.11, 31.02], [-2.08, 6.91, 31.13], [-2.99, 5.48, 48.38], [1.14, 10.05, 48.45], [1.0, 10.36, 46.63], [-4.61, 5.6, 46.61], [3.01, 9.41, 46.6], [-2.85, 5.4, 44.61], [1.12, 10.03, 44.64], [1.04, 10.38, 42.73], [-4.68, 5.59, 42.73], [3.02, 9.43, 42.73], [-2.77, 5.41, 40.8], [1.09, 10.04, 40.8], [1.04, 10.38, 38.86], [-4.68, 5.59, 38.87], [3.02, 9.43, 38.86], [-2.77, 5.41, 36.93], [1.09, 10.04, 36.93], [1.05, 10.36, 35.01], [-4.68, 5.6, 34.96], [3.05, 9.48, 35.04], [-2.98, 5.23, 32.76], [1.11, 9.97, 33.07], [0.82, 10.25, 31.23], [-4.77, 5.48, 31.22], [3.24, 9.42, 31.08], [2.15, 8.05, 48.38], [-0.14, 6.2, 48.45], [-0.28, 6.51, 46.63], [0.53, 8.16, 46.61], [1.73, 5.56, 46.6], [2.29, 7.96, 44.61], [-0.16, 6.18, 44.64], [-0.24, 6.53, 42.73], [0.46, 8.16, 42.73], [1.74, 5.58, 42.73], [2.37, 7.98, 40.8], [-0.19, 6.18, 40.8], [-0.24, 6.53, 38.86], [0.46, 8.16, 38.87], [1.74, 5.58, 38.86], [2.37, 7.98, 36.93], [-0.19, 6.18, 36.93], [-0.29, 6.55, 35.05], [0.42, 8.2, 35.05], [1.76, 5.6, 35.02], [2.37, 7.84, 32.72], [-0.16, 6.31, 33.08], [-0.31, 6.49, 31.3], [0.5, 8.15, 31.05], [1.79, 5.64, 31.24], [0.86, 4.2, 48.38], [-1.42, 2.35, 48.45], [-1.56, 2.66, 46.63], [-0.76, 4.31, 46.61], [0.45, 1.71, 46.6], [1.0, 4.11, 44.61], [-1.45, 2.33, 44.64], [-1.52, 2.68, 42.73], [-0.83, 4.31, 42.73], [0.45, 1.73, 42.73], [1.08, 4.13, 40.8], [-1.48, 2.33, 40.8], [-1.52, 2.68, 38.86], [-0.83, 4.31, 38.87], [0.45, 1.73, 38.86], [1.08, 4.13, 36.93], [-1.48, 2.33, 36.93], [-1.56, 2.68, 35.02], [-0.8, 4.32, 34.99], [0.49, 1.77, 35.04], [1.02, 4.07, 33.13], [-1.37, 2.41, 33.06], [-1.39, 2.71, 31.27], [-0.78, 4.42, 31.2], [0.5, 1.78, 31.07]], "largest_force_eV_per_A": 0.05}, "run_times": ["structure search with the learned potential PET-MAD and D3 (209 atoms): 855 s on 16 vCPUs (Intel Xeon).", "r²SCAN+rVV10 potentials and edges of a bulk crystal in our DFT code, 2 runs (5 to 12 atoms): 4 to 9 s each on 16 vCPUs (AMD EPYC).", "HSE06 band edges of a bulk crystal in our DFT code, 2 runs (5 to 12 atoms): 10 to 16 s each on 16 vCPUs (AMD EPYC, Intel Xeon).", "r²SCAN+rVV10 relaxation of a slab in our DFT code, 5 runs (84 to 209 atoms): 68 to 1,497 s each on 16 vCPUs (AMD EPYC, Intel Xeon).", "r²SCAN+rVV10 single point of a slab in our DFT code, 2 runs (209 atoms): 471 to 516 s each on 60 vCPUs (AMD EPYC, Intel Xeon).", "r²SCAN+rVV10 single point of a slab in our DFT code, 3 runs (84 to 125 atoms): 131 to 157 s each on 16 vCPUs (AMD EPYC, Intel Xeon)."]}